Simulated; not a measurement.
{"reaction": "Pt(CO)3(N2) → Pt(CO)3 + N2", "what": "Loss of N2 from tricarbonyl(dinitrogen)platinum as a neutral molecule, in the gas", "ligands": {"CO": "carbonyl", "N2": "dinitrogen"}, "about": "Each species is calculated as one uncharged molecule in vacuum, in its lowest form found, whatever its form in a real solid, liquid or vapour. Molecules are chosen to fill series, and some have never been made.", "series": ["Loss of L from Pt(CO)3L as a neutral molecule, in the gas"], "method": {"program": "The DFT code, in Gaussian basis sets, with all electrons and scalar relativity (X2C).", "structures": "Shapes, conformers and spins were searched with the learned potential OrbMol-v2. The lowest few of each spin were then relaxed in PBE0-D3(BJ), which also gave the harmonic vibrations. That used x2c-TZVPPall on C and H, and the energies' basis on other atoms."}, "no_result": "No intact minimum of Pt(CO)3(N2) was found: in PBE0-D3(BJ) it rearranged as it relaxed, with 1 N–Pt bond broken.", "run_times": ["search over shapes, conformers and spins, with the learned potential OrbMol-v2, 3 runs (2 to 9 atoms): 12 to 28 s each on 4 vCPUs (AMD EPYC).", "PBE0-D3(BJ) relaxations and vibrations, in the DFT code (9 atoms): 139 s on 8 vCPUs (AMD EPYC).", "PBE0-D3(BJ) relaxations and vibrations, in the DFT code, 2 runs (2 to 7 atoms): 4 to 726 s each on 4 vCPUs (AMD EPYC).", "single points in four functionals, with PBE0's charges and bond orders, in the DFT code, 2 runs (2 to 7 atoms): 9 to 111 s each on 4 vCPUs (AMD EPYC)."]}